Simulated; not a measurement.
{"formula": "Co2Al3Si", "space_group": "Fd-3m", "property": "orbital make-up of the electronic states", "method": {"name": "r²SCAN, with Löwdin's projections of the states", "program": "our DFT code", "known_error": "In our tests on 61 crystals, our DFT code and VASP agreed within 0.05 eV on a centre and 1 point on a share nine times in ten, but another choice of orbitals often changes a share by 10 to 60% of itself, and typically moves a centre by 0.1 eV, or by 0.3 for an early metal's d and 0.7 for a metal's p."}, "notes": ["Our DFT code projects the states on free atoms' orbitals, made orthogonal by Löwdin's method, and our own script averages over energy, so counts and shares are approximate.", "A shell's centre is the mean energy of the middle 80% of its filled states, over all its element's atoms, and its marks are the means around their 10% and 90% points. Its count includes its share of the bonds, so a formally empty shell has one too.", "Energies are from the Fermi level, and states are counted down to −12 eV, or −17 for Al 3p and Si 3p. A shell may have gaps between its marks, so its centre is a mean and needn't be a level. Weight in a distant band can pull a mark far out, and the centre too.", "Densities of states are of both spins, and are converged to about 5%, except beside narrow peaks and in dips. Those at the Fermi level are averaged over about 0.1 eV, so beside a steep edge they take in its tail.", "The rest of the states lies in shells that aren't named, such as most elements' outer s, or in no orbital, as between the atoms. Most metals' empty p shells aren't projected on, so their neighbours' counts and shares take in part of that weight."], "structure": {"origin_choice": 2, "cell": {"a": 10.618}, "sites": [["Co", "32e", 0.2161, 0.2161, 0.2161], ["Al", "48f", 0.4249, 0.125, 0.125], ["Si", "16c", 0, 0, 0]], "relaxed_in": "r²SCAN", "starting_structure": "a guess, made by putting other elements into another crystal's structure, and relaxing or resizing it with learned potentials"}, "values": {"filled_shells": {"Co 3d": {"electrons_per_atom": 8.1, "centre_eV": -2.52, "lower_mark_eV": -4.6, "upper_mark_eV": -1.1}, "Al 3p": {"electrons_per_atom": 2.2, "centre_eV": -5.13, "lower_mark_eV": -10.2, "upper_mark_eV": -1.6}, "Si 3p": {"electrons_per_atom": 2.9, "centre_eV": -5.6, "lower_mark_eV": -9.0, "upper_mark_eV": -2.1}}, "states_at_the_fermi_level_per_eV_per_atom": 0.24, "mean_states_per_eV_per_atom_in_ranges_from_the_fermi_level": {"−1.5 to 0 eV": 0.39, "−0.3 to 0 eV": 0.075, "0 to 0.3 eV": 0.55, "0 to 1.5 eV": 0.44}, "shares_at_the_fermi_level_percent": {"Co 3d": 51, "Al 3p": 19, "Si 3p": 10, "the rest": 20}, "states_at_the_fermi_level_per_eV_per_atom_of_its_element": {"Co 3d": 0.37, "Al 3p": 0.092, "Si 3p": 0.15}}, "ground_state": {"method": "r²SCAN", "program": "our DFT code", "energy_above_hull_meV_per_atom": 0, "magnetic_order": "none"}, "notes_on_the_results": {"notes": ["Within 1.5 eV of the Fermi level the density of states, per eV and atom and averaged over about 0.1 eV, is highest (0.74) at −0.80 eV. Within 1.5 eV of the Fermi level it is lowest (0.044) at −0.20 eV."]}, "run_times": {"this_property": ["Our DFT code, r²SCAN single point with density of states (24 atoms, 6×6×6 k-mesh, 11×11×11 k-mesh for the density of states): 17 s on 16 vCPUs (AMD EPYC)."]}}